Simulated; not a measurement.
{"formula": "CaTi4(AsO4)6", "space_group": "R-3", "property": "effective masses", "method": {"name": "r²SCAN without spin–orbit coupling or phonons, as the bare bands' conductivity masses, averaged over each edge's carriers at 300 K", "program": "The DFT code and BoltzTraP2 26.3.1"}, "notes": ["A carrier's mass is the harmonic mean over directions.", "The distance to the next band is the least at one k-point, among the states within 0.1 eV of the edge.", "Coordinates of k are in the reciprocal axes of the conventional cell.", "The remaining notes are on the crystal's structure and ground state.", "In a wide-gap oxide of Ti, V, Nb, Ta, Mo or W, the gap in r²SCAN is typically 0 to 15% below the measured edge of absorption, by our tests."], "caution": "Some of these results are doubtful; see the notes after them.", "structure": {"cell": {"a": 8.62, "c": 22.641}, "sites": [["Ca", "3a", 0, 0, 0], ["Ti", "6c", 0, 0, 0.1452], ["Ti", "6c", 0, 0, 0.3578], ["As", "18f", 0.0049, 0.2836, 0.7474], ["O", "18f", -0.0027, 0.185, 0.8125], ["O", "18f", 0.0214, 0.1827, 0.0841], ["O", "18f", 0.0854, 0.2163, 0.4025], ["O", "18f", 0.09, 0.2122, 0.6943]], "relaxed_in": "r²SCAN", "starting_structure": "a guess, made by putting other elements into another crystal's structure, and relaxing or resizing it with learned potentials"}, "values": {"electron_mass_mₑ": 9.9, "electron_masses_by_direction_mₑ": {"in the ab plane": 7.3, "along c": 35}, "electron_density_of_states_mass_mₑ": 13, "effective_density_of_conduction_states_at_300_K_per_cm3": 1.2e+21, "conduction_bottom_at": "near k = (0.29, 0.35, 0.75)", "distance_to_the_next_conduction_band_eV": 0.0, "hole_mass_mₑ": 23, "hole_masses_by_direction_mₑ": {"in the ab plane": 31, "along c": 15}, "hole_density_of_states_mass_mₑ": 24, "effective_density_of_valence_states_at_300_K_per_cm3": 3e+21, "valence_top_at": "zone-boundary point k = (0.5, 0, 0.5)", "distance_to_the_next_valence_band_eV": 0.0}, "ground_state": {"method": "r²SCAN", "program": "dft", "energy_above_hull_meV_per_atom": 0, "magnetic_order": "none"}, "notes_on_the_results": {"notes": ["A check of the slopes at some points suggests that the interpolation makes the holes about 8% too heavy."], "on_the_method": {"known_error": "We have no test on bands as narrow as its electrons' and holes', whose masses depend strongly on the functional, and whose real carriers often hop as small polarons."}}, "run_times": {"this_property": ["r²SCAN single point with band energies, 5 runs (35 atoms, 25 k-points): from 11 s (bands at 23 k-points) to 1.9 min (bands at 320 k-points) on 16 vCPUs (AMD EPYC), summing to 4.8 min.", "r²SCAN single point with band energies (35 atoms, 25 k-points, bands at 1 k-point): 15 s on 4 vCPUs (AMD EPYC).", "BoltzTraP2, band interpolation and Boltzmann transport (35 atoms, 19 bands, 309 irreducible k-points): 6 s on 4 vCPUs (AMD EPYC).", "Together these used 78 vCPU-minutes."]}}